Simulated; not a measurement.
{"formula": "AuIn5Te8", "space_group": "C2", "property": "second-order optical susceptibility", "method": {"name": "r²SCAN perturbation theory to third order, for the electrons at low frequency with the ions held, on the structure from r²SCAN+rVV10", "program": "The DFT code, with our own scripts for the figures over directions", "known_error": "The error of these figures isn't known, since our tests against measurement counted no such run."}, "notes": ["The response has local fields but no excitons, and keeps r²SCAN's own gap, which is about 0.4 eV on its k-mesh, though a mesh can miss the band edges.", "If spin–orbit coupling, which this response leaves out, makes the real gap narrower than r²SCAN's is without it, the electrons' response is probably larger, and if it closes or inverts the gap these values don't hold.", "The remaining notes are on the crystal's structure and ground state.", "The ground state's two gaps alone don't show whether spin–orbit coupling has inverted the bands.", "Without spin–orbit coupling, a narrow gap in r²SCAN+rVV10 of a compound of Sb, Te, Hg or Tl can be too wide as well as too narrow.", "With spin–orbit coupling a gap in r²SCAN+rVV10 is usually too narrow, unless the bands are inverted, so it needn't be nearer the real one than the gap without."], "caution": "Some of these results are doubtful; see the notes after them.", "values": {"powder_d_pm_per_V": null, "largest_d_with_pump_and_harmonic_polarised_alike_pm_per_V": null}, "structure": {"cell": {"a": 8.832, "b": 12.441, "c": 8.834, "beta": 90.15}, "sites": [["Au", "2a", 0, 0, 0], ["In", "2a", 0, 0.485, 0], ["In", "2b", 0, 0.0086, 0.5], ["In", "2b", 0, 0.4952, 0.5], ["In", "4c", 0.2367, 0.2466, 0.2431], ["Te", "4c", 0.0194, 0.6331, 0.2474], ["Te", "4c", 0.034, 0.1334, 0.7575], ["Te", "4c", 0.2396, 0.8619, 0.0261], ["Te", "4c", 0.2453, 0.8603, 0.4751]], "relaxed_in": "r²SCAN+rVV10", "starting_structure": "a guess, made by putting other elements into another crystal's structure, and relaxing or resizing it with learned potentials"}, "ground_state": {"method": "r²SCAN+rVV10", "program": "dft", "energy_above_hull_meV_per_atom": 0, "magnetic_order": "none"}, "notes_on_the_results": {"notes": ["This run failed a check, so its figures are only in these notes, as calculated, and aren't given as values. In r²SCAN+rVV10 the least direct gap is only 0.37 eV, under our limit of 0.7 eV, below which a response of third order depends strongly on the gap, and may not be converged.", "d = χ⁽²⁾/2 in pm/V, with x, y and z along a, b and c: d₂₃ = +166, d₁₆ = −134, d₁₄ = +23.3, d₂₂ = −2.95, and symmetry gives the rest.", "Kurtz and Perry's root mean square over orientations, as for a powder, is 130 pm/V. With the pump and its harmonic polarised alike, d reaches 194 pm/V, at θ = 35° from z and φ = 84° from x.", "The electrons' refractive index at low frequency is 3.194 for light polarised along b; 3.219 at θ = 12° from z and φ = 180° from x; 3.274 at θ = 78° from z and φ = 0° from x (x lies along a, and z is normal to a and b). Miller's ratio, the powder's d over the cube of the mean susceptibility of 9.43, is 0.154 pm/V. The run bounds its own numerical error at 0.27 pm/V in an entry of d."]}, "run_times": {"this_property": ["r²SCAN DFPT Raman tensors and χ⁽²⁾ with their ground state (14 atoms, 3×3×3 k-mesh, 180-point k-mesh for the density and further k-points of its own for the field's response): 1.7 h on 16 vCPUs (AMD EPYC)."]}}